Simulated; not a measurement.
{"material": "Pm-3n V₃Sn(100) on P6₃mc AlN(10-10)", "family": "metals on semiconductors and insulators", "design": {"substrate": "AlN", "film": "V3Sn", "fit": 1}, "method": "One abrupt interface between two stoichiometric slabs in vacuum, at 0 K, with the film strained to the substrate. Indices are on the axes of each space group's standard setting. Each crystal was relaxed beforehand in r²SCAN+rVV10 in VASP. The learned potential PET-MAD ranked its faces and endings, and with D3 chose the arrangement, and but for magnetic metals and some other magnets set the film's thinning and inner displacements and each slab's far face, which DFT holds as they are. r²SCAN+rVV10 in our DFT code (PAW, 480 eV, dipole correction) relaxed up to 6 Å on each side of the interface, and the same atoms of each slab alone, for up to three pairs of endings. The values are those of the pair with the highest work of separation less the cost of its two cuts, which is the potential's less what the bare slabs gain in DFT. Band edges are those of the unstrained bulk crystals in HSE06, plus any spin–orbit shift from r²SCAN in VASP, lined up by the atoms' potentials in each slab's middle, and followed to the interface along any field there.", "check_against_measurements": {"summary": "The barriers were compared with published measurements on 249 pairs, whatever face was measured and with a pair's two barriers related by its measured gap, and were 0.45 eV off for electrons and 0.53 for holes (root mean square), with the largest misses on wide gaps. Their differences between two substrates under one metal beat predicting none, though for electrons only narrowly without the gaps of over 5 eV, but those between two metals on one substrate didn't: they were 0.44 eV off against 0.38, though 70% of those measured at 0.2 eV or more had the right sign. The works were compared with those of 62 pairs, mostly from liquid drops on ceramics or glass and then raised by 28% (the median by which the solid metals' calculated surface energies exceed their liquids' measured surface tensions), and were 0.76 J/m² too high on average, most of all on nitrides, SiC and diamond, and their differences were worse than predicting none (1.04 against 0.54 J/m²). The dipole is unchecked. Where two metals' barriers were calculated to differ by 0.65 eV or more, the measured difference was typically a third of that, so a ranking of metals is the calculation's, and may not hold in real contacts. The 25 electron barriers that were calculated at 0.6 eV or less, with 1.5 eV or more for holes, were 0.5 eV too low on average. About a fifth of the library was added after this comparison: most of its magnets, ordered alloys and semimetals, every crystal of over 24 atoms, and those with Pr, Nd or a noble gas. Eleven electron barriers with those metals, seven of them Cr's, were then 0.77 eV off, or 0.43 without Cr on BN, which was 2.2 eV too low. Three more were stopped unfinished.", "properties": {"electron barrier": {"bar": "missed, with an error in a change of substrate of 0.63 eV, against a bar of 0.40 and 1.31 for predicting no change", "least_change_taken_as_resolved": "0.65 eV"}, "hole barrier": {"bar": "missed, with an error in a change of substrate of 0.80 eV, against a bar of 0.40 and 1.71 for predicting no change", "least_change_taken_as_resolved": "0.8 eV"}}, "failed": {"a barrier's change between two metals on one substrate": "an error of 0.44 eV, against a bar of 0.40 and 0.38 for predicting no change", "work of separation": "an error in a change of 1.04 J/m², against a bar of 0.45 and 0.54 for predicting no change"}}, "known_limit": "Against measurements of liquid metals on crystals with a gap, this method's works of separation did worse than predicting no change. They are those of ideal, clean faces, and can be many times the measured ones, above all on diamond, SiC and nitrides.", "warnings": ["Nothing tests how far the two crystals would react in time, or whether this interface could be grown. Other faces, endings or oxygen contents can give very different values."], "substrate": {"formula": "AlN", "space_group": "P6_3mc", "lattice_lengths_A": [3.102, 3.102, 4.972], "face": "(10-10)", "cells_in_the_ending": 1, "outer_planes_before_relaxing": "AlN, AlN at 0.9 Å, AlN at 2.7 Å", "on_the_relaxed_bare_face": "each element's outermost atom lies at a depth of 0.0 Å for N and 0.2 Å for Al", "hse06_gap_eV": 5.64, "r2scan_rvv10_gap_without_spin_orbit_coupling_eV": 4.88, "spin_orbit_coupling_included": false, "bare_ionisation_energy_eV": 6.85, "bare_electron_affinity_eV": 1.21}, "film": {"formula": "V3Sn", "space_group": "Pm-3n", "lattice_lengths_A": [4.928, 4.928, 4.928], "face": "(100)", "cells_in_the_ending": 1, "outer_planes_before_relaxing": "V₂Sn, V at 1.2 Å, V₂Sn at 2.5 Å", "on_the_relaxed_bare_face": "each element's outermost atom lies at a depth of 0.0 Å for Sn and 0.5 Å for V", "note": "The lattice lengths are the unstrained crystal's, and the bare levels the strained film's.", "bare_work_function_eV": 4.52}, "fit": "3 cells of V₃Sn(100) on 5 of AlN(10-10), with [010] along [0001], in 77.1 Å² and 200 atoms; the film is strained by +4.9% and +0.9% in the plane and −2.1% along its normal", "values": {"electron_barrier_eV": 2.13, "hole_barrier_eV": 3.52, "work_of_separation_J_per_m2": 2.71, "shortest_distance_across_A": 1.98, "interface_dipole_eV": 1.18}, "standard_errors": {}, "definitions": {"electron_barrier_eV": "The substrate's conduction edge less the Fermi level.", "hole_barrier_eV": "The Fermi level less the substrate's valence edge.", "work_of_separation_J_per_m2": "The energy to part the interface into two relaxed slabs, with the film still strained.", "shortest_distance_across_A": "The shortest distance between an atom of the substrate and one of the film.", "interface_dipole_eV": "How far joining raises the film's levels against the substrate's, from where a common vacuum level puts them."}, "search": ["the learned potential PET-MAD, with D3's dispersion, relaxed 32 placings of 2 pairs of endings, and has a work of separation of 2.99 J/m² for this one", "AlN ends, before relaxing and in one cell of its face, in AlN, AlN at 0.9 Å, AlN at 2.7 Å", "V₃Sn ends, before relaxing and in one cell of its face, in V₂Sn, V at 1.2 Å, V₂Sn at 2.5 Å"], "other_endings": ["in the same DFT with V₃Sn ending in V, V₂Sn at 1.2 Å, V at 2.5 Å, which ranks 0.10 J/m² behind: electron barrier 2.32 eV, hole barrier 3.32 eV, dipole +0.00 eV and work of separation 2.73 J/m², with a bare work function of 3.53 eV for V₃Sn and V–N nearest across (its joined cell's furthest atom, of V, moved 1.52 Å; less sure, for a rearranged joined cell and a rearranged bare slab)"], "bonding": "shortest distance across 1.98 Å (V–N, the film's atom first); contacts within 1.17 times their covalent radii and 0.7 Å of both atoms' shortest: V–N 7.8 per nm² at 1.98–2.34 Å, Sn–Al 6.5 per nm² at 2.54–2.98 Å, V–Al 5.2 per nm² at 2.99–3.03 Å", "structure": {"cell_A": [[0.0, 4.972, 0.0], [-15.508, 0.0, 0.0], [0.0, 0.0, 43.2]], "symbols": "Al N Al N Al N Al N Al N Al N Al N Al N Al N Al N Al N Al N Al N Al N Al N Al N Al N Al N Al N Al N Al N Al N Al N Al N Al N Al N Al N Al N Al N Al N Al N Al N Al N Al N Al N Al N Al N Al N Al N Al N Al N Al N Al N Al N Al N Al N Al N Al N Al N Al N Al N Al N Al N Al N Al N Al N Al N Al N Al N Al N Al N Al N Al N Al N Al N Al N Al N Al N Al N Al N V V V Sn V V V Sn V V V Sn V V V Sn V V V Sn V V V Sn V V V Sn V V V Sn V V V Sn V V V Sn V V V Sn V V V Sn V V V Sn V V V Sn V V V Sn", "substrate_atoms": 140, "positions_from_the_learned_potential_A": [[-9.31, 4.84, 7.06], [-9.31, 3.09, 6.87], [-10.86, 2.5, 7.63], [-10.86, 0.6, 7.69], [-10.86, 4.95, 9.54], [-10.86, 3.06, 9.5], [-12.41, 2.49, 10.39], [-12.41, 0.59, 10.39], [-9.3, 4.96, 12.19], [-9.3, 3.07, 12.19], [-10.86, 2.48, 13.08], [-10.86, 0.58, 13.08], [-10.86, 4.96, 14.87], [-10.86, 3.07, 14.87], [-12.41, 2.48, 15.77], [-12.41, 0.58, 15.77], [-9.3, 4.96, 17.56], [-9.3, 3.07, 17.56], [-10.86, 2.48, 18.45], [-10.86, 0.58, 18.45], [-10.86, 4.96, 20.23], [-10.86, 3.07, 20.24], [-12.39, 2.47, 21.11], [-12.41, 0.58, 21.17], [-9.32, 4.96, 22.95], [-9.33, 3.07, 22.91], [-10.87, 2.53, 23.93], [-10.88, 0.59, 23.94], [-6.21, 4.84, 7.06], [-6.2, 3.09, 6.87], [-7.75, 2.5, 7.63], [-7.76, 0.6, 7.69], [-7.76, 4.95, 9.54], [-7.76, 3.06, 9.5], [-9.31, 2.49, 10.39], [-9.31, 0.59, 10.39], [-6.2, 4.96, 12.19], [-6.2, 3.07, 12.19], [-7.75, 2.48, 13.08], [-7.75, 0.58, 13.08], [-7.75, 4.96, 14.87], [-7.75, 3.07, 14.87], [-9.3, 2.48, 15.77], [-9.3, 0.58, 15.77], [-6.2, 4.96, 17.56], [-6.2, 3.07, 17.56], [-7.75, 2.48, 18.45], [-7.75, 0.58, 18.45], [-7.76, 4.96, 20.23], [-7.77, 3.07, 20.24], [-9.32, 2.47, 21.11], [-9.32, 0.58, 21.17], [-6.2, 4.95, 22.89], [-6.2, 3.08, 22.85], [-7.73, 2.47, 23.7], [-7.73, 0.59, 23.79], [-3.1, 4.84, 7.06], [-3.1, 3.09, 6.87], [-4.65, 2.5, 7.63], [-4.65, 0.6, 7.69], [-4.65, 4.95, 9.54], [-4.65, 3.06, 9.5], [-6.2, 2.49, 10.39], [-6.2, 0.59, 10.39], [-3.1, 4.96, 12.19], [-3.1, 3.07, 12.19], [-4.65, 2.48, 13.08], [-4.65, 0.58, 13.08], [-4.65, 4.96, 14.87], [-4.65, 3.07, 14.87], [-6.2, 2.48, 15.77], [-6.2, 0.58, 15.77], [-3.1, 4.96, 17.56], [-3.1, 3.07, 17.56], [-4.65, 2.48, 18.45], [-4.65, 0.58, 18.45], [-4.64, 4.96, 20.23], [-4.64, 3.07, 20.25], [-6.2, 2.47, 21.06], [-6.2, 0.58, 21.12], [-3.08, 4.96, 22.95], [-3.07, 3.07, 22.91], [-4.68, 2.47, 23.69], [-4.67, 0.59, 23.78], [-0.0, 4.84, 7.06], [-0.0, 3.09, 6.87], [-1.55, 2.5, 7.63], [-1.55, 0.6, 7.69], [-1.55, 4.95, 9.54], [-1.55, 3.06, 9.5], [-3.1, 2.49, 10.39], [-3.1, 0.59, 10.39], [-0.0, 4.96, 12.19], [-0.0, 3.07, 12.19], [-1.55, 2.48, 13.08], [-1.55, 0.58, 13.08], [-1.55, 4.96, 14.87], [-1.55, 3.07, 14.87], [-3.1, 2.48, 15.77], [-3.1, 0.58, 15.77], [-0.0, 4.96, 17.56], [-0.0, 3.07, 17.56], [-1.55, 2.48, 18.45], [-1.55, 0.58, 18.45], [-1.54, 4.96, 20.24], [-1.55, 3.07, 20.24], [-3.08, 2.47, 21.12], [-3.09, 0.58, 21.17], [-15.5, 4.96, 22.95], [-0.04, 3.08, 22.91], [-1.53, 2.54, 23.94], [-1.52, 0.6, 23.96], [-12.41, 4.84, 7.06], [-12.41, 3.09, 6.87], [-13.96, 2.5, 7.63], [-13.96, 0.6, 7.69], [-13.96, 4.95, 9.54], [-13.96, 3.06, 9.5], [-0.0, 2.49, 10.39], [-0.0, 0.59, 10.39], [-12.41, 4.96, 12.19], [-12.41, 3.07, 12.19], [-13.96, 2.48, 13.08], [-13.96, 0.58, 13.08], [-13.96, 4.96, 14.87], [-13.96, 3.07, 14.87], [-15.51, 2.48, 15.77], [-15.51, 0.58, 15.77], [-12.41, 4.96, 17.56], [-12.41, 3.07, 17.56], [-13.96, 2.48, 18.45], [-13.96, 0.58, 18.45], [-13.96, 4.96, 20.24], [-13.96, 3.06, 20.26], [-0.02, 2.48, 21.11], [-0.0, 0.58, 21.18], [-12.41, 4.96, 22.95], [-12.37, 3.08, 22.91], [-13.95, 2.45, 23.64], [-13.95, 0.6, 23.89], [-6.22, 3.01, 36.33], [-7.49, 0.54, 35.28], [-4.96, 0.54, 35.28], [-8.81, 3.02, 35.61], [-6.22, 3.02, 34.32], [-8.81, 4.34, 33.09], [-8.81, 1.7, 33.09], [-6.23, 0.53, 32.95], [-6.22, 3.02, 31.77], [-7.55, 0.54, 30.63], [-4.9, 0.54, 30.63], [-8.8, 3.03, 30.63], [-6.22, 3.0, 29.41], [-8.83, 4.36, 28.29], [-8.81, 1.67, 28.3], [-6.22, 0.51, 28.17], [-6.22, 2.99, 26.82], [-7.56, 0.51, 25.74], [-4.87, 0.52, 25.74], [-8.87, 3.02, 26.01], [-1.05, 3.01, 36.33], [-2.32, 0.54, 35.28], [-15.3, 0.54, 35.28], [-3.64, 3.02, 35.61], [-1.05, 3.02, 34.32], [-3.64, 4.34, 33.09], [-3.64, 1.7, 33.09], [-1.06, 0.53, 32.95], [-1.05, 3.02, 31.77], [-2.38, 0.54, 30.63], [-15.24, 0.54, 30.63], [-3.64, 3.03, 30.63], [-1.05, 3.03, 29.45], [-3.63, 4.36, 28.29], [-3.64, 1.67, 28.3], [-1.03, 0.55, 28.24], [-1.05, 3.02, 26.94], [-2.19, 0.52, 25.83], [-15.23, 0.67, 25.78], [-3.57, 3.03, 26.01], [-11.39, 3.01, 36.33], [-12.65, 0.54, 35.28], [-10.13, 0.54, 35.28], [-13.98, 3.02, 35.61], [-11.39, 3.02, 34.32], [-13.98, 4.34, 33.09], [-13.98, 1.7, 33.09], [-11.4, 0.53, 32.95], [-11.39, 3.02, 31.77], [-12.72, 0.54, 30.63], [-10.07, 0.54, 30.63], [-13.97, 3.03, 30.63], [-11.39, 3.04, 29.45], [-13.98, 4.42, 28.33], [-13.98, 1.72, 28.26], [-11.41, 0.55, 28.23], [-11.4, 3.03, 26.93], [-12.74, 0.66, 25.78], [-10.26, 0.52, 25.82], [-13.98, 3.18, 26.07]], "relaxed_positions_A": [[-9.31, 4.84, 7.06], [-9.31, 3.09, 6.87], [-10.86, 2.5, 7.63], [-10.86, 0.6, 7.69], [-10.86, 4.95, 9.54], [-10.86, 3.06, 9.5], [-12.41, 2.49, 10.39], [-12.41, 0.59, 10.39], [-9.3, 4.96, 12.19], [-9.3, 3.07, 12.19], [-10.86, 2.48, 13.08], [-10.86, 0.58, 13.08], [-10.86, 4.96, 14.87], [-10.86, 3.07, 14.87], [-12.41, 2.48, 15.77], [-12.41, 0.58, 15.77], [-9.3, 4.96, 17.56], [-9.3, 3.07, 17.56], [-10.86, 2.48, 18.45], [-10.86, 0.58, 18.45], [-10.86, 4.97, 20.25], [-10.86, 3.07, 20.23], [-12.39, 2.48, 21.13], [-12.41, 0.58, 21.17], [-9.31, 4.97, 22.97], [-9.33, 3.08, 22.92], [-10.87, 2.54, 23.96], [-10.86, 0.61, 23.9], [-6.21, 4.84, 7.06], [-6.2, 3.09, 6.87], [-7.75, 2.5, 7.63], [-7.76, 0.6, 7.69], [-7.76, 4.95, 9.54], [-7.76, 3.06, 9.5], [-9.31, 2.49, 10.39], [-9.31, 0.59, 10.39], [-6.2, 4.96, 12.19], [-6.2, 3.07, 12.19], [-7.75, 2.48, 13.08], [-7.75, 0.58, 13.08], [-7.75, 4.96, 14.87], [-7.75, 3.07, 14.87], [-9.3, 2.48, 15.77], [-9.3, 0.58, 15.77], [-6.2, 4.96, 17.56], [-6.2, 3.07, 17.56], [-7.75, 2.48, 18.45], [-7.75, 0.58, 18.45], [-7.76, 4.96, 20.25], [-7.77, 3.07, 20.24], [-9.32, 2.48, 21.14], [-9.32, 0.58, 21.16], [-6.2, 4.96, 22.92], [-6.2, 3.09, 22.86], [-7.73, 2.48, 23.73], [-7.73, 0.61, 23.78], [-3.1, 4.84, 7.06], [-3.1, 3.09, 6.87], [-4.65, 2.5, 7.63], [-4.65, 0.6, 7.69], [-4.65, 4.95, 9.54], [-4.65, 3.06, 9.5], [-6.2, 2.49, 10.39], [-6.2, 0.59, 10.39], [-3.1, 4.96, 12.19], [-3.1, 3.07, 12.19], [-4.65, 2.48, 13.08], [-4.65, 0.58, 13.08], [-4.65, 4.96, 14.87], [-4.65, 3.07, 14.87], [-6.2, 2.48, 15.77], [-6.2, 0.58, 15.77], [-3.1, 4.96, 17.56], [-3.1, 3.07, 17.56], [-4.65, 2.48, 18.45], [-4.65, 0.58, 18.45], [-4.64, 4.97, 20.25], [-4.64, 3.07, 20.24], [-6.2, 2.47, 21.09], [-6.2, 0.58, 21.12], [-3.09, 4.97, 22.97], [-3.07, 3.08, 22.92], [-4.68, 2.48, 23.72], [-4.68, 0.61, 23.78], [-0.0, 4.84, 7.06], [-0.0, 3.09, 6.87], [-1.55, 2.5, 7.63], [-1.55, 0.6, 7.69], [-1.55, 4.95, 9.54], [-1.55, 3.06, 9.5], [-3.1, 2.49, 10.39], [-3.1, 0.59, 10.39], [0.0, 4.96, 12.19], [0.0, 3.07, 12.19], [-1.55, 2.48, 13.08], [-1.55, 0.58, 13.08], [-1.55, 4.96, 14.87], [-1.55, 3.07, 14.87], [-3.1, 2.48, 15.77], [-3.1, 0.58, 15.77], [0.0, 4.96, 17.56], [0.0, 3.07, 17.56], [-1.55, 2.48, 18.45], [-1.55, 0.58, 18.45], [-1.55, 4.97, 20.25], [-1.55, 3.07, 20.23], [-3.08, 2.48, 21.14], [-3.09, 0.58, 21.16], [-15.52, 4.97, 22.98], [-0.03, 3.08, 22.92], [-1.54, 2.54, 23.96], [-1.55, 0.61, 23.92], [-12.41, 4.84, 7.06], [-12.41, 3.09, 6.87], [-13.96, 2.5, 7.63], [-13.96, 0.6, 7.69], [-13.96, 4.95, 9.54], [-13.96, 3.06, 9.5], [-0.0, 2.49, 10.39], [-0.0, 0.59, 10.39], [-12.41, 4.96, 12.19], [-12.41, 3.07, 12.19], [-13.96, 2.48, 13.08], [-13.96, 0.58, 13.08], [-13.96, 4.96, 14.87], [-13.96, 3.07, 14.87], [-15.51, 2.48, 15.77], [-15.51, 0.58, 15.77], [-12.41, 4.96, 17.56], [-12.41, 3.07, 17.56], [-13.96, 2.48, 18.45], [-13.96, 0.58, 18.45], [-13.96, 4.97, 20.26], [-13.96, 3.06, 20.25], [-0.02, 2.48, 21.13], [0.0, 0.58, 21.18], [-12.4, 4.96, 22.98], [-12.38, 3.08, 22.91], [-13.96, 2.45, 23.67], [-13.96, 0.6, 23.9], [-6.22, 3.0, 36.39], [-7.49, 0.52, 35.34], [-4.96, 0.52, 35.33], [-8.81, 3.01, 35.66], [-6.22, 3.01, 34.38], [-8.81, 4.33, 33.15], [-8.81, 1.69, 33.15], [-6.23, 0.52, 33.0], [-6.22, 3.0, 31.83], [-7.55, 0.53, 30.68], [-4.9, 0.53, 30.68], [-8.8, 3.01, 30.68], [-6.22, 2.99, 29.46], [-8.82, 4.34, 28.34], [-8.81, 1.7, 28.32], [-6.22, 0.51, 28.2], [-6.23, 2.98, 26.84], [-7.59, 0.54, 25.76], [-4.85, 0.54, 25.76], [-8.85, 3.05, 26.05], [-1.05, 3.0, 36.39], [-2.32, 0.52, 35.34], [-15.3, 0.52, 35.33], [-3.64, 3.01, 35.66], [-1.05, 3.01, 34.38], [-3.64, 4.33, 33.15], [-3.64, 1.69, 33.15], [-1.06, 0.52, 33.0], [-1.05, 3.0, 31.83], [-2.38, 0.53, 30.68], [-15.24, 0.53, 30.68], [-3.64, 3.01, 30.68], [-1.06, 3.03, 29.5], [-3.62, 4.35, 28.34], [-3.63, 1.7, 28.32], [-1.05, 0.55, 28.28], [-1.06, 3.03, 26.91], [-2.17, 0.54, 25.83], [-15.2, 0.68, 25.87], [-3.59, 3.06, 26.05], [-11.39, 3.0, 36.39], [-12.66, 0.52, 35.34], [-10.13, 0.52, 35.33], [-13.98, 3.01, 35.66], [-11.39, 3.01, 34.38], [-13.98, 4.33, 33.15], [-13.98, 1.69, 33.15], [-11.4, 0.52, 33.0], [-11.39, 3.0, 31.83], [-12.72, 0.53, 30.68], [-10.07, 0.53, 30.68], [-13.97, 3.01, 30.68], [-11.38, 3.03, 29.5], [-13.97, 4.41, 28.39], [-13.97, 1.72, 28.29], [-11.39, 0.55, 28.28], [-11.4, 3.03, 26.9], [-12.77, 0.69, 25.88], [-10.28, 0.53, 25.82], [-13.99, 3.19, 26.1]], "largest_force_eV_per_A": 0.044}, "run_times": ["structure search with the learned potential PET-MAD and D3 (200 atoms): 385 s on 16 vCPUs (Intel Xeon).", "r²SCAN+rVV10 potentials and edges of a bulk crystal in our DFT code (4 atoms): 4 s on 16 vCPUs (AMD EPYC).", "HSE06 band edges of a bulk crystal in our DFT code (4 atoms): 8 s on 16 vCPUs (Intel Xeon).", "r²SCAN+rVV10 relaxation of a slab in our DFT code, 5 runs (60 to 200 atoms): 110 to 1,834 s each on 16 vCPUs (AMD EPYC).", "r²SCAN+rVV10 single point of a slab in our DFT code, 5 runs (60 to 200 atoms): 56 to 428 s each on 16 vCPUs (AMD EPYC, Intel Xeon)."]}